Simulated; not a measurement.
{"reaction": "MoO2Cl2 + Al(CH3)3 → MoO2(CH3)Cl + Al(CH3)2Cl", "what": "Exchange of ligands in the gas: Cl on Mo changes places with CH3 on the Al of Al(CH3)3.", "about": "One reaction of two uncharged molecules in the gas. The first is a precursor for atomic layer or chemical vapour deposition, a fragment of one or the product of its earlier exchanges, and the other a co-reactant, etchant, by-product or radical that it may meet. Such reactions run where doses overlap, and are only analogues of those on a surface. The reaction was listed by rule, so the same pair may react faster in another way, and its molecules may never have been made. Each is taken as a monomer, though some, such as BH3 and many of Al's, dimerise. Formulas show which atoms are joined, and no multiple bonds.", "method": {"program": "PySCF 2.15.1, in Gaussian basis sets with density fitting. Elements beyond Kr have scalar-relativistic core potentials, and lighter ones no relativity.", "search": "The learned potential OrbMol-v2 searched each molecule's shapes, conformers and spins. It sought the path from random guesses with the bonds half made, and by drawing the free molecules together, and followed each saddle down on both sides. Isomers of one complex are taken to interconvert freely.", "structures": "The lowest few forms of each molecule and the lowest path's saddles were relaxed in ωB97X-D3(BJ), in def2-TZVP with def2-SVP on C and H. So were that path's intermediates, and the reactants' complex and the deepest one where the potential binds them by over 34 kJ/mol, in one whole spin. That functional also gave the harmonic vibrations (by finite differences), the dipoles, the Mayer bond orders and the Hirshfeld charges, whose free atoms are spherical, spin-restricted Hartree–Fock ones.", "energies": "Single points on those structures in def2-TZVPD, with no counterpoise correction. ωB97M-V is the main method, and each molecule has the spin that is lowest in it. Open shells are unrestricted, and so is a singlet saddle, pair's complex or molecule with a partly filled d shell, where ωB97X-D3(BJ) finds that lower. Those states were tested for stability only in that functional, from which the others start. The d⁰ molecules of Cr, Ru and Os were tested too, unless a doubt says otherwise, but are taken as open shells only where all four functionals prefer that by 8 kJ/mol or more, since exact exchange favours it. Other singlet molecules are restricted and untested. r²SCAN has no exact exchange, and usually puts barriers too low. Spin–orbit coupling is left out, but for the levels of free O, OH and halogen atoms, which are from separate first-order PBE0 runs in our DFT code.", "CCSD(T)": "On restricted Hartree–Fock orbitals with a frozen core, in def2-TZVPP, plus MP2's change on going to def2-QZVPP. It isn't extrapolated to a complete basis. Transition metals' outer s and p shells, and the d shells of Ga to Br and In to I, are correlated in these valence bases with no counterpoise correction, which overbinds their saddles and complexes (by up to 26 kJ/mol, or 39%, in a few tests in MP2).", "thermal_terms": "Ideal gases at 1 bar, of rigid rotors with unscaled harmonic vibrations, each in one conformer. The entropy of modes under about 100 cm⁻¹ is damped by Grimme's formula. All the methods share these terms.", "rates": "Transition-state theory from the free reactants over each saddle, with Eckart's tunnelling. That is in series with their meeting, as hard spheres 5 Å across, and with the products' parting, by detailed balance with such a meeting (or for a single product, with its falling apart at kT/h). They're forward rates, in the limit of high pressure, with any complex in a steady state. An error of 10 kJ/mol changes one eightfold at 300 °C. The shared entropies' error can be tenfold too, and isn't in the spread."}, "known_errors": ["Against measurements on small molecules, ωB97M-V missed three of our five marks. Its reaction enthalpies are off by 7 kJ/mol on average (8%) in 27 cases with no transition metal, which passed, and by 20 (24%) in 14 with one, which missed. Its 16 rates of abstraction are off threefold on average, which passed. Its 12 other rates are off twentyfold, and their changes between like cases by 106%, which missed. The worst are its only two of transition metals: Ti(NMe2)4 with NH3 is ten million times too slow, for no known reason, and Fe(CO)4 with H2, which changes spin, 20,000 times too fast. Its 20 activation energies are off by 7 kJ/mol (42%), which missed. In that order CCSD(T), which lacks that Ti case, is off by 6%, 16%, elevenfold, eightfold and 21%. Four more cases have no calculated rate. Nearly all the rates are of silanes and germanes, and none is of Mo, W, Ru, Rh or Ir, nor of an exchange between centres, a silylation, an addition to an oxo or a transfer of O.", "In 47 random cases with a rate, most of them small, a separate search from other random starts gave one over ten times higher in 1 (2%), by 300,000 times, and over ten times lower in 2.", "DFT refines only the potential's lowest saddle for a stage, unless that fails. "], "molecules": {"MoO2Cl2": {"spin": "singlet", "reacting_bonds": ["Mo–Cl 2.24 Å, order 1.00"], "charges_e": ["Mo +0.89"], "dipole_D": 1.02, "symmetry_number": 2}, "Al(CH3)3": {"spin": "singlet", "reacting_bonds": ["Al–C 1.96 Å, order 1.05"], "dipole_D": 0.01, "symmetry_number": 6}, "MoO2(CH3)Cl": {"spin": "singlet", "reacting_bonds": ["Mo–C 2.09 Å, order 1.06"], "charges_e": ["Mo +0.89"], "dipole_D": 2.48, "symmetry_number": 1}, "Al(CH3)2Cl": {"spin": "singlet", "reacting_bonds": ["Al–Cl 2.11 Å, order 1.14"], "charges_e": ["Al +0.58"], "dipole_D": 2.18, "symmetry_number": 2}}, "reaction_enthalpy_at_298_K_kJ_mol": {"ωB97M-V": -56.8, "PW6B95-D3(BJ)": -51.7, "PBE0-D3(BJ)": -51.8, "r²SCAN-D4": -48.0, "CCSD(T)": -52.5, "range": "8.8 kJ/mol, 17% of their mean size", "signs": "agree"}, "of_which_zero_point_kJ_mol": 1.9, "reaction_entropy_at_298_K_J_mol_K": 11.1, "ωB97M-V_reaction_free_energy_at_1_bar_kJ_mol": {"100 °C": -61.2, "200 °C": -62.7, "300 °C": -64.3, "400 °C": -65.9}, "paths": [{"whole_spin": "singlet", "tries": 152, "path": "The lowest that one search found. A lower one may exist.", "another_search": "Those tries were in two searches, and the other's path is 0.0 powers of ten slower at 300 °C in ωB97M-V.", "stages": [{"saddle_between": "the reactants' complex and the products' complex, by descents on the potential, whose saddle is like this one", "imaginary_mode_cm-1": "92i", "enthalpy_over_the_free_reactants_at_298_K_kJ_mol": {"ωB97M-V": -34.8, "PW6B95-D3(BJ)": -43.3, "PBE0-D3(BJ)": -39.7, "r²SCAN-D4": -46.3, "CCSD(T)": -33.5, "range": "12.8 kJ/mol, 32% of their mean size", "signs": "agree"}, "of_which_zero_point_kJ_mol": 5.9, "entropy_at_298_K_J_mol_K": -184.5, "other_bonds_between_the_two": ["O–Al 2.04 Å, order 0.33"], "charge_on_the_first_reactants_atoms_e": 0.2, "structure_Å": "Mo 0.00 0.00 0.00; Cl 0.56 1.88 1.05; Cl -2.23 0.01 0.00; O 0.75 0.02 -1.52; O 0.63 -1.23 0.89; Al 0.80 -1.77 -2.49; C -0.82 -2.55 -1.64; H -1.77 -2.10 -1.98; H -0.78 -3.56 -2.11; H -0.89 -2.76 -0.56; C 0.51 -1.18 -4.34; H 1.34 -0.57 -4.73; H -0.42 -0.59 -4.45; H 0.41 -2.05 -5.02; C 2.53 -2.46 -1.89; H 2.63 -2.46 -0.79; H 2.67 -3.51 -2.21; H 3.37 -1.89 -2.30"}], "lowest_complexes_found": [{"what": "the products' complex", "enthalpy_over_the_free_reactants_at_298_K_kJ_mol": {"ωB97M-V": -149.8, "PW6B95-D3(BJ)": -150.4, "PBE0-D3(BJ)": -146.7, "r²SCAN-D4": -145.2, "range": "5.2 kJ/mol, 4% of their mean size", "signs": "agree"}, "entropy_at_298_K_J_mol_K": -175.9, "other_bonds_between_the_two": ["O–Al 1.89 Å, order 0.56"], "charge_on_the_first_reactants_atoms_e": -0.03}, {"what": "the reactants' complex", "enthalpy_over_the_free_reactants_at_298_K_kJ_mol": {"ωB97M-V": -38.0, "PW6B95-D3(BJ)": -44.1, "PBE0-D3(BJ)": -41.9, "r²SCAN-D4": -44.0, "range": "6.1 kJ/mol, 15% of their mean size", "signs": "agree"}, "entropy_at_298_K_J_mol_K": -186.5, "other_bonds_between_the_two": ["O–Al 1.95 Å, order 0.46"], "charge_on_the_first_reactants_atoms_e": 0.11}]}], "rates": {"°C": [100, 200, 300, 400], "log10_rate_constant_cm3_per_molecule_and_s": {"ωB97M-V": [-11.2, -12.0, -12.5, -12.8], "PW6B95-D3(BJ)": [-10.1, -11.1, -11.7, -12.2], "PBE0-D3(BJ)": [-10.5, -11.5, -12.0, -12.4], "r²SCAN-D4": [-9.8, -10.8, -11.5, -11.9], "CCSD(T)": [-11.4, -12.1, -12.6, -12.9], "range": [1.6, 1.3, 1.1, 1.0]}, "ωB97M-V_log10_chance_per_collision": [-1.7, -2.5, -3.1, -3.4], "ωB97M-V_limited_at_300_°C_by": "a saddle", "ωB97M-V_tunnelling_factor_at_the_highest_saddle": [1.0, 1.0, 1.0, 1.0]}, "doubts": ["Some of these results are doubtful; see the notes after them."], "notes_on_the_results": {"doubts": ["Its highest saddle lies below the free reactants in electronic energy, where transition-state theory overstates the rate. No barrier was sought on the way into the complex before it."]}, "run_times": ["search over shapes, conformers and spins, with the learned potential OrbMol-v2, 4 runs (5 to 13 atoms): 24 to 28 s each on 4 vCPUs (AMD EPYC, Intel Xeon).", "ωB97X-D3(BJ) relaxations and vibrations, and single points in four functionals, in PySCF, 2 runs (5 to 8 atoms): 182 to 196 s each on 8 vCPUs (Intel Xeon).", "ωB97X-D3(BJ) relaxations and vibrations, and single points in four functionals, in PySCF, 2 runs (10 to 13 atoms): 141 to 320 s each on 4 vCPUs (AMD EPYC).", "search for a reaction's path, with the learned potential OrbMol-v2, 2 runs (18 atoms): 392 to 444 s each on 16 vCPUs (AMD EPYC, Intel Xeon).", "ωB97X-D3(BJ) saddle search and vibrations, and single points in four functionals, in PySCF (18 atoms): 761 s on 16 vCPUs (Intel Xeon).", "ωB97X-D3(BJ) relaxation of a complex, its vibrations, and single points in four functionals, in PySCF, 4 runs (18 atoms): 1,481 to 2,646 s each on 16 vCPUs (AMD EPYC, Intel Xeon).", "CCSD(T) in a triple-zeta basis, and MP2 in that and a quadruple-zeta one, in PySCF, 2 runs (18 atoms): 6,995 to 9,603 s each on 32 vCPUs (AMD EPYC, Intel Xeon).", "ωB97X-D3(BJ) single points along a path, and a saddle search from its top, in PySCF (18 atoms): 5,067 s on 16 vCPUs (AMD EPYC).", "CCSD(T) in a triple-zeta basis, and MP2 in that and a quadruple-zeta one, in PySCF, 4 runs (5 to 13 atoms): 167 to 600 s each on 8 vCPUs (AMD EPYC)."]}